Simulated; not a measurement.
{"property": "binding of a point defect to a dislocation", "host": "Ta", "host_structure": "bcc", "dislocation": "1/2⟨111⟩ 71° mixed dislocation", "burgers_vector": "1/2⟨111⟩, 2.84 Å long", "line": "⟨111⟩", "glide_plane": "{110}", "defect": "interstitial C", "series": ["Interstitials at the 1/2⟨111⟩ 71° mixed dislocation in Ta, by defect", "Interstitial C at the dislocations of Ta, by dislocation", "Interstitial C at the 1/2⟨111⟩ 71° mixed dislocation in bcc elements, by host"], "definition": "The defect's energy in the perfect crystal less that at its best place found at the core, each over the same cell without it, so that a positive value means attraction. The defect is defined by the atoms added and removed, and may take any shape.", "cell": "A periodic cell of 414 atoms, 8.5 Å long along the line, has two straight dislocations of opposite sign. Each lies 19 Å from the nearest other, and the cell was strained to cancel its mean normal stresses across the line, which leaves shear stresses of up to 0.2 GPa. One dislocation takes the defect.", "method": "Plane-wave PAW DFT in our DFT code, at 0 K, with no vibrations or spin–orbit coupling. Every run has a cutoff of 330 eV (the middle of its fade, and below the program's default for many elements), with our DFT code's larger frozen core for Ta, and Gaussian smearing of 0.25 eV. PBEsol relaxed the structures, at its own lattice. The values in r²SCAN and RPBE are single points on those, scaled to each one's own volume. Each supercell's energy follows our DFT code's search for lower electronic states, magnetic ones included. The reference is a perfect supercell of 216 atoms with the same length along the line. Forces are under 0.02 eV/Å, with the atoms over 11 Å across the line from the defect held, on a 1×1×2 k-mesh that is shifted by a quarter step. Half-shifted meshes of 2×2×7 and 3×3×7 in the two cells, run from the same moments with no new search, change PBEsol's binding by +0.01 eV, which is added to each method's value. They also decide between places within 0.08 eV.", "search": "At the core the learned potential PET-MAD made 88 relaxations, from unlike hollows and other places and from random leaps. DFT relaxed 4 structures: the lowest of those. The perfect crystal was searched likewise, with 1 in DFT.", "known_errors": "This kind of calculation narrowly missed its check against measurements. r²SCAN gave 9 of 13 bindings within a factor of 1.5 (median error 18%), while H in Al, N in Fe, O in Ta and Ag in Al were 36 to 70% too weak. Differences between like cases had 13 of 16 signs right, but a median error of 53%, where 50% was allowed. That covers only the hosts Al, Fe, Ni, Cu, Ag, Ta and W. In a test with embedded-atom potentials, this cell bound a vacancy 14% more strongly in W and 15% more strongly in Fe than a cell over twice as wide. In 5 DFT repeats, a line at least half as long again changed the binding by 0.015 eV (3%) on average. In 11 random cases, a search twice as wide and from another seed changed none by over 0.03 eV (3%). On nine bindings in Al, Cu, Mo and W, eight of them in smaller cells, r²SCAN in VASP differed by 0.012 eV (2%) on average, and by at most 0.035 eV (9%). On 27 in Al, Nb and Ta it differed by 0.029 eV (4%) on average, and most for Fe, whose moments differed too: by 0.12 eV (14%) in Ta, and by 0.23 eV in Nb, where our DFT code found no binding. In 58 tests of r²SCAN, PBEsol and RPBE on small cells, these settings gave forces within 0.5% of those at 600 eV with the default cores.", "binding_energy_eV": {"PBEsol": 0.51, "r²SCAN": 0.47, "RPBE": 0.48}, "agreement": "All find attraction. They span 0.04 eV, or 8% of their mean size.", "second_code": {"about": "r²SCAN single points on the same structures and k-points, in VASP at 520 eV with its own PAW files and from the same starting moments, without the finer meshes' correction.", "binding_eV": {"VASP": 0.47, "our DFT code": 0.47}}, "by_place": {"about": "PBEsol's binding at each unlike place that it relaxed, on the relaxations' mesh, plus the finer meshes' change of the best place's binding. So the other rows can be 0.1 eV off.", "columns": ["x from the core's middle (Å)", "y", "the clean site's volume (% over the crystal's)", "nearest atoms", "binding (eV)"], "rows": [[-2.6, 0.8, 2.8, "6 Ta at 2.12–2.25 Å", 0.51], [3.0, 1.9, 4.9, "6 Ta at 2.09–2.26 Å", 0.39], [0.8, 3.0, 6.9, "6 Ta at 2.08–2.29 Å", 0.33], [0.0, 0.8, 2.7, "6 Ta at 2.11–2.27 Å", 0.22]]}, "structures_in_PBEsol": {"about": "Of the main states. Atoms are given in Å from the guest, with z along the line, and at the core y normal to {110}. The crystal's nearest neighbours are 2.84 Å apart. An interstitial's clean site is the six nearest atoms of the clean cell. A Löwdin charge depends on its basis, and suits only a comparison of the two places.", "clean_core": {"atoms_unlike_the_crystal's_by_common_neighbour_analysis_in_2.84_ang_of_line": {"other": 4}}, "at_the_core": {"ang_from_the_core's_middle": 2.8, "side": "on the glide plane", "clean_site's_Voronoi_volume_percent_over_the_crystal's": 2.8, "nearest_atoms": "6 Ta at 2.12–2.25 Å", "host_atoms_that_moved_over_0.3_bonds": 0, "Lowdin_charge_e": -0.66, "moment_added_to_the_cell_muB": 0.0, "atoms": ["C 0.00 0.00 0.00", "Ta 1.31 1.10 1.24", "Ta -1.06 -1.37 -1.24", "Ta -1.75 1.21 0.06", "Ta 1.47 -1.53 -0.24", "Ta 1.03 1.03 -1.69", "Ta -0.92 -1.20 1.66", "Ta 1.50 -1.47 2.63", "Ta -0.19 3.40 -0.75", "Ta -1.83 1.20 -2.81", "Ta -1.79 1.22 2.92", "Ta 1.47 -1.45 -3.08", "Ta -3.50 -1.07 0.85", "Ta 0.10 -3.78 0.78", "Ta -0.18 3.39 2.11", "Ta 3.84 -1.41 0.84", "Ta -3.57 -1.07 -2.01"]}, "in_the_perfect_crystal": {"nearest_atoms": "6 Ta at 2.04–2.21 Å", "host_atoms_that_moved_over_0.3_bonds": 0, "Lowdin_charge_e": -0.65, "moment_added_to_the_cell_muB": 0.0, "atoms": ["C 0.00 0.00 0.00", "Ta -1.66 0.00 1.19", "Ta 1.66 0.01 -1.19", "Ta 1.29 0.00 1.79", "Ta -1.29 0.00 -1.79", "Ta 0.00 -2.21 0.00", "Ta 0.00 2.21 0.00", "Ta 0.02 -2.32 -2.85", "Ta -0.02 -2.32 2.85", "Ta -0.02 2.32 2.85", "Ta 0.02 2.32 -2.85", "Ta -2.71 -2.32 -0.91", "Ta 2.71 -2.33 0.91", "Ta -2.71 2.33 -0.91", "Ta 2.71 2.33 0.91", "Ta 4.12 0.00 -0.01", "Ta -4.12 0.00 0.01", "Ta 2.74 -2.38 -1.95", "Ta -2.74 2.38 1.95", "Ta -1.37 0.00 3.90", "Ta 1.37 0.00 -3.90", "Ta -2.75 -2.39 1.96", "Ta 2.75 2.39 -1.96"]}}, "run_times": ["PBEsol relaxation of the host alone in the dipole's cell, with a search for lower electronic states, in our DFT code (414 atoms): 94 s on one H200.", "a search of a defect's sites and shapes, with the learned potential PET-MAD, 2 runs (216 to 414 atoms): 152 to 369 s each on 16 vCPUs (Intel Xeon).", "PBEsol relaxation of the defect in the dipole's cell, with a search for lower electronic states, in our DFT code, 4 runs (415 atoms): 88 to 93 s each on one H100.", "PBEsol single point of the host alone in the dipole's cell, on a finer mesh, in our DFT code (414 atoms): 33 s on one H200.", "PBEsol single point of the defect in the dipole's cell, on a finer mesh, in our DFT code (415 atoms): 32 s on one H100.", "r²SCAN single point of the defect in the dipole's cell, with a search for lower electronic states, in our DFT code (415 atoms): 128 s on one H100.", "r²SCAN single point of the host alone in the dipole's cell, with a search for lower electronic states, in our DFT code (414 atoms): 128 s on one H100.", "RPBE single point of the defect in the dipole's cell, with a search for lower electronic states, in our DFT code (415 atoms): 70 s on one H100.", "RPBE single point of the host alone in the dipole's cell, with a search for lower electronic states, in our DFT code (414 atoms): 69 s on one H200.", "PBEsol relaxation of the host alone in the perfect supercell, with a search for lower electronic states, in our DFT code (216 atoms): 680 s on 16 vCPUs (AMD EPYC).", "PBEsol relaxation of the defect in the perfect supercell, with a search for lower electronic states, in our DFT code (217 atoms): 29 s on one H100.", "PBEsol single point of the host alone in the perfect supercell, on a finer mesh, in our DFT code (216 atoms): 20 s on one H200.", "PBEsol single point of the defect in the perfect supercell, on a finer mesh, in our DFT code (217 atoms): 21 s on one H100.", "r²SCAN single point of the defect in the perfect supercell, with a search for lower electronic states, in our DFT code (217 atoms): 42 s on one H100.", "r²SCAN single point of the host alone in the perfect supercell, with a search for lower electronic states, in our DFT code (216 atoms): 1,587 s on 16 vCPUs (AMD EPYC).", "RPBE single point of the defect in the perfect supercell, with a search for lower electronic states, in our DFT code (217 atoms): 25 s on one H100.", "RPBE single point of the host alone in the perfect supercell, with a search for lower electronic states, in our DFT code (216 atoms): 688 s on 16 vCPUs (AMD EPYC)."]}